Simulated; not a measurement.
{"formula": "AgRuF5", "space_group": "C2/c", "property": "effective masses", "method": {"name": "r²SCAN without spin–orbit coupling or phonons, as the bare bands' conductivity masses, averaged over each edge's carriers at 300 K", "program": "The DFT code and BoltzTraP2 26.3.1"}, "notes": ["A carrier's mass is the harmonic mean over directions.", "The distance to the next band is the least at one k-point, among the states within 0.1 eV of the edge.", "The moments are held in their order, which a real crystal may have lost at 300 K. Another order, even of nearly the same energy, can halve or double a heavy mass.", "Values are capped at 50 mₑ. A heavier mass is only rough, and the interpolation's noise can make it far too light.", "The remaining notes are on the crystal's structure and ground state.", "r²SCAN can choose the wrong magnetic order, or give one to a crystal that really has none."], "caution": "Some of these results are doubtful; see the notes after them.", "values": {"electron_mass_mₑ": 35, "electron_masses_by_direction_mₑ": {"at 8° from the normal to the bc plane": 12, "at 8° from c": "over 50", "along b": "over 50"}, "electron_density_of_states_mass_mₑ": 23, "effective_density_of_conduction_states_at_300_K_per_cm3": 2.8e+21, "distance_to_the_next_conduction_band_of_its_spin_eV": 0.0, "hole_mass_mₑ": 7.1, "hole_masses_by_direction_mₑ": {"at 2° from the normal to the bc plane": 2.8, "at 2° from c": 15, "along b": "over 50"}, "hole_density_of_states_mass_mₑ": 11, "effective_density_of_valence_states_at_300_K_per_cm3": 9.4e+20, "distance_to_the_next_valence_band_of_its_spin_eV": 0.0}, "structure": {"cell": {"a": 8.91, "b": 10.148, "c": 6.214, "beta": 126.91}, "sites": [["Ag", "4e", 0, 0.1121, 0.25], ["Ru", "4c", 0.25, 0.25, 0], ["F", "4e", 0, 0.6672, 0.25], ["F", "8f", 0.1433, 0.0895, 0.0247], ["F", "8f", 0.256, 0.3084, 0.2925]], "relaxed_in": "r²SCAN", "starting_structure": "a guess, made by putting other elements into another crystal's structure, and relaxing or resizing it with learned potentials"}, "ground_state": {"method": "r²SCAN", "program": "dft", "energy_above_hull_meV_per_atom": 0, "magnetic_order": "antiferromagnetic"}, "notes_on_the_results": {"notes": ["Electrons: 12.3 mₑ at 8° from the normal to the bc plane, 290 at 8° from c and 830 along b, with a harmonic mean of 34.8. Their density-of-states mass, with all bands and valleys, is 23.4 mₑ. At the edge's own wavevector, the next band of its spin lies 0.01 eV higher. Among the states within 0.1 eV of the edge, that vertical distance falls to zero.", "Holes: 2.81 mₑ at 2° from the normal to the bc plane, 15.4 at 2° from c and 240 along b, with a harmonic mean of 7.05. Their density-of-states mass, with all bands and valleys, is 11.2 mₑ. At the edge's own wavevector, the next band of its spin lies 0.07 eV lower. Among the states within 0.1 eV of the edge, that vertical distance falls to zero.", "The gap of these bands, 0.77 eV, is well under HSE06's, 2.30, so their edges may be other states than the real ones, or have other shapes.", "The magnetic cell is twice as large as the crystal's primitive cell. That folds the bands, so the next band can be the same one, brought from another wavevector.", "The remaining notes are on the crystal's structure and ground state.", "An estimate puts this formula's other structure higher. It rests on a stored DFT result in the DFT code's r²SCAN+rVV10, shifted by a fit to the scale of the DFT code's r²SCAN. Only the shift depends on a structure that a learned potential relaxed.", "Without a U, the gap in r²SCAN of a compound with moments on an open d shell can be several times too narrow.", "The ground state leaves out spin–orbit coupling, which is strong on Ru, and can change or remove the moments, and with them the order and any gap."], "on_the_method": {"known_error": "We have no test on magnets or on bands as narrow as its electrons' and holes', whose masses depend strongly on the functional, and whose real carriers often hop as small polarons."}}, "run_times": {"this_property": ["r²SCAN single point with band energies, 5 runs (28 atoms, 96 k-points, spin-polarised): from 49 s (bands at 1 k-point) to 3.0 min (bands at 320 k-points) on 16 vCPUs (AMD EPYC), summing to 10 min.", "BoltzTraP2, band interpolation and Boltzmann transport (28 atoms, 18 bands, 322 irreducible k-points): 7 s on 4 vCPUs (Intel Xeon).", "Together these used 2.7 vCPU-hours."]}}